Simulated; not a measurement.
{"material": "P-4m2 AlInP₂(100) [zincblende (110)] on C2/m As₂Te₃(201)", "family": "junctions of semiconductors and insulators", "design": {"substrate": "As2Te3", "film": "AlInP2", "fit": 1}, "method": "One abrupt interface between two stoichiometric slabs in vacuum, at 0 K, with the film strained to the substrate. Indices are on the axes of each space group's standard setting. Each crystal was relaxed beforehand in r²SCAN+rVV10 in VASP. The learned potential PET-MAD ranked its faces and endings, and with D3 chose the arrangement, and but for magnetic metals and some other magnets set the film's thinning and inner displacements and each slab's far face, which DFT holds as they are. r²SCAN+rVV10 in our DFT code (PAW, 480 eV, dipole correction) relaxed up to 6 Å on each side of the interface, and the same atoms of each slab alone, for up to three pairs of endings. The values are those of the pair with the highest work of separation less the cost of its two cuts, which is the potential's less what the bare slabs gain in DFT. Band edges are those of the unstrained bulk crystals in HSE06, plus any spin–orbit shift from r²SCAN in VASP, lined up by the atoms' potentials in each slab's middle, and followed to the interface along any field there.", "check_against_measurements": {"summary": "The valence offsets were compared with published measurements on 103 pairs, whatever face was measured, and the conduction offsets on 40, many of them derived from measured gaps. They were 0.91 and 0.93 eV off (root mean square). Half of the valence offsets were within 0.38 eV, but 19 missed by over 1 eV, and the worst by 3.9 eV. Sorted afterwards, those with a face that is said to be made neutral by a partly filled plane, or with a warning of a field, did no better than predicting no change, and those with a gap of over 6 eV were about 1.2 eV off. The work and the dipole are unchecked. About a fifth of the library was added after this comparison: most of its magnets, ordered alloys and semimetals, every crystal of over 24 atoms, and those with Pr, Nd or a noble gas.", "properties": {"valence offset": {"bar": "missed, with a mean error in a change of 0.92 eV, against a bar of 0.35 and 1.76 for predicting no change", "least_change_taken_as_resolved": "0.95 eV"}, "conduction offset": {"bar": "missed, with a mean error in a change of 0.70 eV, against a bar of 0.35 and 1.42 for predicting no change", "least_change_taken_as_resolved": "0.95 eV"}}}, "known_limit": "Our DFT code often warns that a k-mesh, which is shifted off Γ, lacks the crystal's symmetry. For 107 bulk crystals with that warning, the HSE06 gaps were within 0.1 eV of VASP's. Its effect on the slabs is untested.", "warnings": ["Spin–orbit coupling may close or invert As₂Te₃'s gap, which these edges don't allow for, so they may be out by a few tenths of an eV.", "Under this face, AlInP₂'s ordered cell has planes with unlike shares of In and Al, where a random alloy's are alike. So its bare levels and the values belong to this ordering and ending, and needn't be the alloy's.", "AlInP₂ is a small ordered cell, which stands for a crystal whose mixed atoms are usually disordered. Its gap and band edges may differ from a random one's by a few tenths of an eV.", "Nothing tests how far the two crystals would react in time, or whether this interface could be grown. Other faces, endings or oxygen contents can give very different values."], "substrate": {"formula": "As2Te3", "space_group": "C2/m", "lattice_lengths_A": [14.653, 4.022, 10.022], "face": "(201)", "cells_in_the_ending": 1, "outer_planes_before_relaxing": "Te, Te at 0.6 Å, AsTe at 1.3 Å, As at 1.9 Å", "on_the_relaxed_bare_face": "each element's outermost atom lies at a depth of 0.0 Å for Te and 1.4 Å for As", "hse06_gap_eV": 0.67, "r2scan_rvv10_gap_without_spin_orbit_coupling_eV": 0.57, "spin_orbit_coupling_included": true, "bare_ionisation_energy_eV": 4.98, "bare_electron_affinity_eV": 4.31}, "film": {"formula": "AlInP2", "space_group": "P-4m2", "lattice_lengths_A": [4.0, 4.0, 5.688], "face": "(100)", "cells_in_the_ending": 1, "outer_planes_before_relaxing": "AlP, InP at 2.0 Å", "on_the_relaxed_bare_face": "each element's outermost atom lies at a depth of 0.0 Å for P, 0.7 Å for Al and 2.1 Å for In", "note": "The lattice lengths are the unstrained crystal's, and the bare levels the strained film's.", "hse06_gap_eV": 2.19, "r2scan_rvv10_gap_without_spin_orbit_coupling_eV": 1.84, "spin_orbit_coupling_included": true, "bare_ionisation_energy_eV": 5.89, "bare_electron_affinity_eV": 3.7}, "fit": "7 cells of AlInP₂(100) on 3 of As₂Te₃(201), with [01-2] along [010], in 155.4 Å² and 260 atoms; the film is strained by +1.5% and −3.8% in the plane and +0.4% along its normal", "values": {"valence_offset_eV": -0.42, "conduction_offset_eV": 1.1, "work_of_separation_J_per_m2": 0.29, "shortest_distance_across_A": 2.47, "interface_dipole_eV": 0.49, "alignment": "straddling (type I), with the lower conduction edge in As₂Te₃ and the higher valence edge in As₂Te₃"}, "standard_errors": {"work_of_separation_J_per_m2": 0.02, "valence_offset_eV": 0.07, "conduction_offset_eV": 0.07, "interface_dipole_eV": 0.01, "shortest_distance_across_A": 0.16}, "definitions": {"valence_offset_eV": "The film's valence edge less the substrate's.", "conduction_offset_eV": "The film's conduction edge less the substrate's.", "work_of_separation_J_per_m2": "The energy to part the interface into two relaxed slabs, with the film still strained.", "shortest_distance_across_A": "The shortest distance between an atom of the substrate and one of the film.", "interface_dipole_eV": "How far joining raises the film's levels against the substrate's, from where a common vacuum level puts them.", "standard_errors": "Rough allowances for tied endings, a field in a slab, charge in r²SCAN's bands or a semimetal's gap on the k-mesh. They aren't statistical, and leave out the method's own error."}, "search": ["the learned potential PET-MAD, with D3's dispersion, relaxed 32 placings of 2 pairs of endings, and has a work of separation of 0.29 J/m² for this one", "As₂Te₃ ends, before relaxing and in one cell of its face, in Te, Te at 0.6 Å, AsTe at 1.3 Å, As at 1.9 Å", "AlInP₂ ends, before relaxing and in one cell of its face, in AlP, InP at 2.0 Å", "AlInP₂'s indices are on its ordered cell's axes, and its (100) is the (110) face of its parent zincblende"], "other_endings": ["in the same DFT with AlInP₂ ending in InP, AlP at 2.0 Å, which ranks 0.05 J/m² behind: valence offset −0.29 eV, conduction offset +1.23 eV, dipole +0.47 eV and work of separation 0.24 J/m², with a bare ionisation energy of 5.74 eV for AlInP₂ and P–Te nearest across (its joined cell's furthest atom, of As, moved 0.69 Å)", "another pair of endings ties with the first, in this ranking or in the potential's alone, so its values could have come first"], "bonding": "shortest distance across 2.47 Å (P–Te, the film's atom first); contacts within 1.17 times their covalent radii and 0.7 Å of both atoms' shortest: P–Te 0.6 per nm² at 2.47 Å, Al–Te 1.9 per nm² at 2.70–2.76 Å", "structure": {"cell_A": [[-12.065, 0.0, 0.0], [-2.011, -12.884, 0.0], [0.0, 0.0, 56.0]], "symbols": "Te Te As Te As As Te As Te Te Te Te As Te As As Te As Te Te Te Te As Te As As Te As Te Te Te Te As Te As As Te As Te Te Te Te As Te As As Te As Te Te Te Te As Te As As Te As Te Te Te Te As Te As As Te As Te Te Te Te As Te As As Te As Te Te Te Te As Te As As Te As Te Te Te Te As Te As As Te As Te Te Te Te As Te As As Te As Te Te Te Te As Te As As Te As Te Te In P Al P In P Al P In P Al P In P Al P In P Al P In P Al P In P Al P In P Al P In P Al P In P Al P In P Al P In P Al P In P Al P In P Al P In P Al P In P Al P In P Al P In P Al P In P Al P In P Al P In P Al P In P Al P In P Al P In P Al P In P Al P In P Al P In P Al P In P Al P In P Al P In P Al P In P Al P In P Al P In P Al P In P Al P In P Al P", "substrate_atoms": 120, "positions_from_the_learned_potential_A": [[-10.05, -12.17, 7.09], [-8.04, -8.79, 7.64], [-8.03, -1.55, 8.39], [-10.06, -5.15, 8.34], [-8.04, -11.18, 8.93], [-10.06, -8.05, 9.52], [-10.04, -1.14, 10.13], [-8.04, -4.76, 10.13], [-10.05, -10.43, 10.82], [-8.04, -7.06, 11.41], [-10.05, -3.83, 12.73], [-8.04, -0.46, 13.38], [-10.05, -6.16, 13.97], [-8.04, -9.83, 14.12], [-8.04, -2.9, 14.65], [-8.04, -12.61, 15.22], [-8.04, -5.69, 15.76], [-10.05, -9.36, 15.91], [-10.05, -2.17, 16.5], [-10.05, -11.69, 17.15], [-8.04, -8.46, 18.41], [-10.05, -5.09, 19.06], [-8.04, -10.79, 19.65], [-8.04, -1.57, 19.8], [-10.05, -7.53, 20.33], [-8.04, -4.36, 20.91], [-10.05, -10.32, 21.44], [-10.05, -1.1, 21.59], [-8.04, -6.8, 22.18], [-10.05, -3.43, 22.83], [-8.22, -0.23, 24.14], [-7.88, -9.65, 24.69], [-8.11, -2.57, 25.38], [-10.09, -6.07, 25.58], [-8.05, -12.29, 25.97], [-10.0, -9.21, 26.31], [-10.11, -2.17, 27.2], [-8.14, -5.83, 27.48], [-9.94, -11.49, 27.78], [-8.21, -8.33, 28.37], [-6.03, -12.17, 7.09], [-4.02, -8.79, 7.64], [-4.01, -1.55, 8.39], [-6.04, -5.15, 8.34], [-4.02, -11.18, 8.93], [-6.04, -8.05, 9.52], [-6.02, -1.14, 10.13], [-4.02, -4.76, 10.13], [-6.03, -10.43, 10.82], [-4.02, -7.06, 11.41], [-6.03, -3.83, 12.73], [-4.02, -0.46, 13.38], [-6.03, -6.16, 13.97], [-4.02, -9.83, 14.12], [-4.02, -2.9, 14.65], [-4.02, -12.61, 15.22], [-4.02, -5.69, 15.76], [-6.03, -9.36, 15.91], [-6.03, -2.17, 16.5], [-6.03, -11.69, 17.15], [-4.02, -8.46, 18.41], [-6.03, -5.09, 19.06], [-4.02, -10.79, 19.65], [-4.02, -1.57, 19.8], [-6.03, -7.53, 20.33], [-4.02, -4.36, 20.91], [-6.03, -10.32, 21.44], [-6.03, -1.1, 21.59], [-4.02, -6.8, 22.18], [-6.03, -3.43, 22.83], [-3.9, -0.22, 24.06], [-3.94, -9.66, 24.84], [-3.98, -2.58, 25.31], [-6.1, -6.05, 25.72], [-4.1, -12.21, 25.9], [-6.09, -9.07, 26.62], [-6.01, -2.01, 27.1], [-3.95, -5.43, 27.24], [-6.13, -11.57, 27.77], [-3.93, -7.6, 28.76], [-2.0, -12.17, 7.09], [-12.06, -8.79, 7.64], [-12.05, -1.55, 8.39], [-2.02, -5.15, 8.34], [-12.07, -11.18, 8.93], [-2.01, -8.05, 9.52], [-2.0, -1.14, 10.13], [-12.06, -4.76, 10.13], [-2.0, -10.43, 10.82], [-12.06, -7.06, 11.41], [-2.01, -3.83, 12.73], [-12.06, -0.46, 13.38], [-2.01, -6.16, 13.97], [-12.06, -9.83, 14.12], [-12.06, -2.9, 14.65], [-12.06, -12.61, 15.22], [-12.06, -5.69, 15.76], [-2.01, -9.36, 15.91], [-2.01, -2.17, 16.5], [-2.01, -11.69, 17.15], [-12.06, -8.46, 18.41], [-2.01, -5.09, 19.06], [-12.06, -10.79, 19.65], [-12.06, -1.57, 19.8], [-2.01, -7.53, 20.33], [-12.06, -4.36, 20.91], [-2.01, -10.32, 21.44], [-2.01, -1.1, 21.59], [-12.06, -6.8, 22.18], [-2.01, -3.43, 22.83], [-12.06, -0.24, 24.11], [-12.23, -9.78, 24.76], [-12.07, -2.59, 25.38], [-2.04, -6.04, 25.46], [-12.1, -12.2, 26.05], [-2.03, -8.91, 26.84], [-2.02, -2.13, 27.12], [-12.15, -5.43, 27.18], [-2.09, -11.22, 28.25], [-11.78, -7.83, 28.46], [-9.49, -11.1, 48.3], [-11.04, -1.49, 48.91], [-10.01, -1.13, 46.81], [-11.31, -11.76, 46.75], [-9.88, -11.23, 44.71], [-11.21, -1.54, 44.76], [-10.03, -1.13, 42.74], [-11.34, -11.77, 42.74], [-9.9, -11.24, 40.73], [-11.24, -1.54, 40.73], [-10.03, -1.13, 38.72], [-11.34, -11.77, 38.72], [-9.9, -11.24, 36.71], [-11.24, -1.54, 36.72], [-10.03, -1.15, 34.73], [-11.31, -11.78, 34.69], [-9.9, -11.23, 32.63], [-11.32, -1.65, 32.78], [-9.72, -1.1, 31.19], [-11.29, -11.81, 30.61], [-0.87, -0.06, 48.3], [-4.43, -3.33, 48.91], [-3.4, -2.97, 46.81], [-2.69, -0.72, 46.75], [-1.26, -0.19, 44.71], [-4.6, -3.38, 44.76], [-3.43, -2.98, 42.74], [-2.72, -0.72, 42.74], [-1.28, -0.2, 40.73], [-4.63, -3.38, 40.73], [-3.43, -2.98, 38.72], [-2.72, -0.72, 38.72], [-1.28, -0.2, 36.71], [-4.63, -3.38, 36.72], [-3.4, -2.95, 34.76], [-2.7, -0.7, 34.7], [-1.31, -0.22, 32.62], [-4.62, -3.35, 32.77], [-3.08, -2.86, 31.1], [-2.58, -0.69, 30.45], [-6.33, -1.9, 48.3], [-9.89, -5.17, 48.91], [-8.86, -4.81, 46.81], [-8.15, -2.56, 46.75], [-6.72, -2.03, 44.71], [-10.06, -5.22, 44.76], [-8.88, -4.82, 42.74], [-8.18, -2.57, 42.74], [-6.74, -2.04, 40.73], [-10.09, -5.22, 40.73], [-8.88, -4.82, 38.72], [-8.18, -2.57, 38.72], [-6.74, -2.04, 36.71], [-10.09, -5.22, 36.72], [-8.9, -4.79, 34.73], [-8.15, -2.55, 34.65], [-6.75, -2.02, 32.56], [-10.14, -5.23, 32.72], [-8.5, -4.67, 31.16], [-8.09, -2.52, 30.41], [-11.79, -3.74, 48.3], [-3.28, -7.01, 48.91], [-2.25, -6.66, 46.81], [-1.54, -4.4, 46.75], [-12.18, -3.87, 44.71], [-3.45, -7.06, 44.76], [-2.28, -6.66, 42.74], [-1.57, -4.41, 42.74], [-12.2, -3.88, 40.73], [-3.48, -7.06, 40.73], [-2.28, -6.66, 38.72], [-1.57, -4.41, 38.72], [-12.2, -3.88, 36.71], [-3.48, -7.06, 36.72], [-2.24, -6.63, 34.75], [-1.55, -4.39, 34.68], [-12.31, -3.97, 32.52], [-3.5, -7.06, 32.81], [-2.43, -6.55, 30.79], [-1.55, -4.42, 30.35], [-5.18, -5.58, 48.3], [-8.74, -8.85, 48.91], [-7.71, -8.5, 46.81], [-7.0, -6.24, 46.75], [-5.57, -5.71, 44.71], [-8.91, -8.9, 44.76], [-7.74, -8.5, 42.74], [-7.03, -6.25, 42.74], [-5.59, -5.72, 40.73], [-8.94, -8.91, 40.73], [-7.74, -8.5, 38.72], [-7.03, -6.25, 38.72], [-5.59, -5.72, 36.71], [-8.94, -8.91, 36.72], [-7.74, -8.48, 34.71], [-7.04, -6.22, 34.71], [-5.58, -5.67, 32.71], [-8.91, -8.91, 32.66], [-7.38, -8.33, 30.94], [-6.81, -6.09, 30.55], [-10.64, -7.42, 48.3], [-2.14, -10.69, 48.91], [-13.17, -10.34, 46.81], [-12.46, -8.08, 46.75], [-11.03, -7.55, 44.71], [-2.3, -10.74, 44.76], [-13.19, -10.34, 42.74], [-12.49, -8.09, 42.74], [-11.05, -7.56, 40.73], [-2.33, -10.75, 40.73], [-13.19, -10.34, 38.72], [-12.49, -8.09, 38.72], [-11.05, -7.56, 36.71], [-2.33, -10.75, 36.72], [-13.17, -10.36, 34.72], [-12.47, -8.09, 34.67], [-11.02, -7.59, 32.63], [-2.35, -10.78, 32.74], [-13.19, -10.52, 30.74], [-12.72, -8.15, 30.76], [-4.03, -9.26, 48.3], [-7.59, -12.53, 48.91], [-6.56, -12.18, 46.81], [-5.85, -9.92, 46.75], [-4.42, -9.39, 44.71], [-7.76, -12.58, 44.76], [-6.59, -12.18, 42.74], [-5.88, -9.93, 42.74], [-4.44, -9.4, 40.73], [-7.79, -12.59, 40.73], [-6.59, -12.18, 38.72], [-5.88, -9.93, 38.72], [-4.44, -9.4, 36.71], [-7.79, -12.59, 36.72], [-6.58, -12.17, 34.74], [-5.89, -9.92, 34.72], [-4.43, -9.39, 32.73], [-7.79, -12.58, 32.73], [-6.19, -12.05, 31.12], [-5.65, -9.86, 30.6]], "relaxed_positions_A": [[-10.05, -12.17, 7.09], [-8.04, -8.79, 7.64], [-8.03, -1.55, 8.39], [-10.06, -5.15, 8.34], [-8.04, -11.18, 8.93], [-10.06, -8.05, 9.52], [-10.04, -1.14, 10.13], [-8.04, -4.76, 10.13], [-10.05, -10.43, 10.82], [-8.04, -7.06, 11.41], [-10.05, -3.83, 12.73], [-8.04, -0.46, 13.38], [-10.05, -6.16, 13.97], [-8.04, -9.83, 14.12], [-8.04, -2.9, 14.65], [-8.04, -12.61, 15.22], [-8.04, -5.69, 15.76], [-10.05, -9.36, 15.91], [-10.05, -2.17, 16.5], [-10.05, -11.69, 17.15], [-8.04, -8.46, 18.41], [-10.05, -5.09, 19.06], [-8.04, -10.79, 19.65], [-8.04, -1.57, 19.8], [-10.05, -7.53, 20.33], [-8.04, -4.36, 20.91], [-10.05, -10.32, 21.44], [-10.05, -1.1, 21.59], [-8.04, -6.8, 22.18], [-10.05, -3.43, 22.83], [-8.24, -0.2, 24.11], [-8.01, -9.7, 24.72], [-8.12, -2.56, 25.3], [-9.95, -6.12, 25.53], [-8.09, -12.3, 26.05], [-10.11, -9.21, 26.43], [-10.08, -2.18, 27.14], [-8.13, -5.89, 27.53], [-10.03, -11.55, 27.79], [-8.27, -8.36, 28.46], [-6.03, -12.17, 7.09], [-4.02, -8.79, 7.64], [-4.01, -1.55, 8.39], [-6.04, -5.15, 8.34], [-4.02, -11.18, 8.93], [-6.04, -8.05, 9.52], [-6.02, -1.14, 10.13], [-4.02, -4.76, 10.13], [-6.03, -10.43, 10.82], [-4.02, -7.06, 11.41], [-6.03, -3.83, 12.73], [-4.02, -0.46, 13.38], [-6.03, -6.16, 13.97], [-4.02, -9.83, 14.12], [-4.02, -2.9, 14.65], [-4.02, -12.61, 15.22], [-4.02, -5.69, 15.76], [-6.03, -9.36, 15.91], [-6.03, -2.17, 16.5], [-6.03, -11.69, 17.15], [-4.02, -8.46, 18.41], [-6.03, -5.09, 19.06], [-4.02, -10.79, 19.65], [-4.02, -1.57, 19.8], [-6.03, -7.53, 20.33], [-4.02, -4.36, 20.91], [-6.03, -10.32, 21.44], [-6.03, -1.1, 21.59], [-4.02, -6.8, 22.18], [-6.03, -3.43, 22.83], [-3.97, -0.22, 23.97], [-4.07, -9.63, 24.77], [-3.96, -2.56, 25.24], [-6.06, -6.1, 25.76], [-4.01, -12.19, 25.56], [-6.12, -9.2, 26.56], [-6.02, -2.02, 27.04], [-3.92, -5.44, 27.27], [-6.11, -11.64, 27.74], [-3.89, -7.6, 28.81], [-2.0, -12.17, 7.09], [-12.06, -8.79, 7.64], [-12.05, -1.55, 8.39], [-2.02, -5.15, 8.34], [-12.07, -11.18, 8.93], [-2.01, -8.05, 9.52], [-2.0, -1.14, 10.13], [-12.06, -4.76, 10.13], [-2.0, -10.43, 10.82], [-12.06, -7.06, 11.41], [-2.01, -3.83, 12.73], [-12.06, -0.46, 13.38], [-2.01, -6.16, 13.97], [-12.06, -9.83, 14.12], [-12.06, -2.9, 14.65], [-12.06, -12.61, 15.22], [-12.06, -5.69, 15.76], [-2.01, -9.36, 15.91], [-2.01, -2.17, 16.5], [-2.01, -11.69, 17.15], [-12.06, -8.46, 18.41], [-2.01, -5.09, 19.06], [-12.06, -10.79, 19.65], [-12.06, -1.57, 19.8], [-2.01, -7.53, 20.33], [-12.06, -4.36, 20.91], [-2.01, -10.32, 21.44], [-2.01, -1.1, 21.59], [-12.06, -6.8, 22.18], [-2.01, -3.43, 22.83], [-12.07, -0.05, 23.91], [-12.23, -9.71, 24.81], [-12.05, -2.83, 25.42], [-2.05, -6.1, 25.47], [-12.19, -12.18, 25.9], [-1.96, -8.82, 27.14], [-2.0, -2.12, 27.04], [-12.05, -4.96, 26.78], [-2.18, -11.2, 28.35], [-11.85, -7.87, 28.5], [-9.47, -11.14, 48.35], [-11.02, -1.52, 48.97], [-9.98, -1.17, 46.86], [-11.29, -11.8, 46.8], [-9.85, -11.27, 44.76], [-11.19, -1.58, 44.81], [-10.01, -1.17, 42.79], [-11.31, -11.8, 42.79], [-9.88, -11.28, 40.78], [-11.22, -1.58, 40.78], [-10.01, -1.17, 38.77], [-11.31, -11.8, 38.77], [-9.88, -11.28, 36.77], [-11.22, -1.58, 36.77], [-10.01, -1.18, 34.77], [-11.28, -11.8, 34.73], [-9.88, -11.25, 32.67], [-11.29, -1.66, 32.8], [-9.68, -1.12, 31.22], [-11.25, -11.83, 30.64], [-0.85, -0.1, 48.35], [-4.41, -3.36, 48.97], [-3.38, -3.01, 46.86], [-2.67, -0.76, 46.8], [-1.24, -0.23, 44.76], [-4.58, -3.42, 44.81], [-3.4, -3.01, 42.79], [-2.7, -0.76, 42.79], [-1.26, -0.23, 40.78], [-4.61, -3.42, 40.78], [-3.4, -3.01, 38.77], [-2.7, -0.76, 38.77], [-1.26, -0.23, 36.77], [-4.61, -3.42, 36.77], [-3.38, -2.98, 34.8], [-2.68, -0.74, 34.74], [-1.31, -0.26, 32.65], [-4.6, -3.38, 32.81], [-3.05, -2.9, 31.13], [-2.57, -0.73, 30.46], [-6.31, -1.94, 48.35], [-9.87, -5.2, 48.97], [-8.84, -4.85, 46.86], [-8.13, -2.6, 46.8], [-6.69, -2.07, 44.76], [-10.04, -5.26, 44.81], [-8.86, -4.85, 42.79], [-8.15, -2.6, 42.79], [-6.72, -2.07, 40.78], [-10.07, -5.26, 40.78], [-8.86, -4.85, 38.77], [-8.15, -2.6, 38.77], [-6.72, -2.07, 36.77], [-10.07, -5.26, 36.77], [-8.88, -4.83, 34.76], [-8.12, -2.58, 34.69], [-6.72, -2.06, 32.59], [-10.11, -5.27, 32.74], [-8.45, -4.69, 31.18], [-8.05, -2.55, 30.43], [-11.77, -3.78, 48.35], [-3.26, -7.04, 48.97], [-2.23, -6.69, 46.86], [-1.52, -4.44, 46.8], [-12.15, -3.91, 44.76], [-3.43, -7.1, 44.81], [-2.25, -6.69, 42.79], [-1.55, -4.44, 42.79], [-12.18, -3.91, 40.78], [-3.46, -7.1, 40.78], [-2.25, -6.69, 38.77], [-1.55, -4.44, 38.77], [-12.18, -3.91, 36.77], [-3.46, -7.1, 36.77], [-2.22, -6.67, 34.79], [-1.51, -4.42, 34.71], [-12.27, -3.99, 32.55], [-3.47, -7.1, 32.85], [-2.33, -6.59, 30.86], [-1.5, -4.44, 30.37], [-5.16, -5.62, 48.35], [-8.72, -8.88, 48.97], [-7.69, -8.53, 46.86], [-6.98, -6.28, 46.8], [-5.55, -5.75, 44.76], [-8.89, -8.94, 44.81], [-7.71, -8.53, 42.79], [-7.01, -6.28, 42.79], [-5.57, -5.75, 40.78], [-8.92, -8.94, 40.78], [-7.71, -8.53, 38.77], [-7.01, -6.28, 38.77], [-5.57, -5.75, 36.77], [-8.92, -8.94, 36.77], [-7.72, -8.51, 34.77], [-7.01, -6.26, 34.75], [-5.55, -5.71, 32.75], [-8.87, -8.93, 32.72], [-7.34, -8.35, 30.99], [-6.75, -6.11, 30.58], [-10.62, -7.46, 48.35], [-2.11, -10.72, 48.97], [-13.14, -10.37, 46.86], [-12.44, -8.12, 46.8], [-11.0, -7.59, 44.76], [-2.28, -10.78, 44.81], [-13.17, -10.37, 42.79], [-12.46, -8.12, 42.79], [-11.03, -7.59, 40.78], [-2.31, -10.78, 40.78], [-13.17, -10.37, 38.77], [-12.46, -8.12, 38.77], [-11.03, -7.59, 36.77], [-2.31, -10.78, 36.77], [-13.15, -10.39, 34.76], [-12.43, -8.12, 34.71], [-10.99, -7.63, 32.66], [-2.35, -10.83, 32.8], [-13.19, -10.58, 30.8], [-12.68, -8.25, 30.8], [-4.01, -9.3, 48.35], [-7.57, -12.57, 48.97], [-6.54, -12.21, 46.86], [-5.83, -9.96, 46.8], [-4.4, -9.43, 44.76], [-7.74, -12.62, 44.81], [-6.56, -12.21, 42.79], [-5.86, -9.96, 42.79], [-4.42, -9.44, 40.78], [-7.77, -12.62, 40.78], [-6.56, -12.21, 38.77], [-5.86, -9.96, 38.77], [-4.42, -9.44, 36.77], [-7.77, -12.62, 36.77], [-6.56, -12.21, 34.78], [-5.86, -9.95, 34.77], [-4.42, -9.43, 32.76], [-7.77, -12.62, 32.76], [-6.18, -12.07, 31.12], [-5.63, -9.89, 30.62]], "largest_force_eV_per_A": 0.039}, "run_times": ["structure search with the learned potential PET-MAD and D3 (260 atoms): 529 s on 16 vCPUs (Intel Xeon).", "r²SCAN+rVV10 potentials and edges of a bulk crystal in our DFT code, 2 runs (4 to 10 atoms): 5 to 6 s each on 16 vCPUs (AMD EPYC).", "HSE06 band edges of a bulk crystal in our DFT code, 2 runs (4 to 10 atoms): 7 to 19 s each on 16 vCPUs (AMD EPYC).", "r²SCAN+rVV10 relaxation of a slab in our DFT code, 6 runs (120 to 260 atoms): 159 to 3,879 s each on 16 vCPUs (AMD EPYC).", "r²SCAN+rVV10 single point of a slab in our DFT code, 5 runs (120 to 260 atoms): 68 to 811 s each on 16 vCPUs (AMD EPYC)."]}